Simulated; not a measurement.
{"formula": "CdInSbSe", "space_group": "R3m", "property": "effective masses", "method": {"name": "r²SCAN+rVV10 without spin–orbit coupling or phonons, as the bare bands' conductivity masses, averaged over each edge's carriers at 300 K", "program": "The DFT code and BoltzTraP2 26.3.1"}, "notes": ["A carrier's mass is the harmonic mean over directions.", "The distance to the next band is the least at one k-point, among the states within 0.1 eV of the edge.", "A density-of-states mass gives the effective density of states at 300 K, and can lie under the conductivity mass where a band isn't parabolic.", "Spin–orbit coupling on its heavy atoms can change the masses markedly.", "Spin–orbit coupling splits a degenerate valence top, and can make the holes' density-of-states mass lighter.", "The remaining notes are on the crystal's structure and ground state.", "With spin–orbit coupling a gap in r²SCAN+rVV10 is usually too narrow, so it needn't be nearer the real one than the gap without."], "caution": "Some of these results are doubtful; see the notes after them.", "structure": {"cell": {"a": 4.493, "c": 21.742}, "sites": [["Cd", "3a", 0, 0, 0], ["In", "3a", 0, 0, 0.506], ["Sb", "3a", 0, 0, 0.1282], ["Se", "3a", 0, 0, 0.6278]], "relaxed_in": "r²SCAN+rVV10", "starting_structure": "a guess, made by putting other elements into a structure that a learned potential had relaxed, and scaling its cell"}, "values": {"electron_mass_mₑ": 0.049, "electron_masses_by_direction_mₑ": {"in the ab plane": 0.042, "along c": 0.076}, "electron_density_of_states_mass_mₑ": 0.04, "effective_density_of_conduction_states_at_300_K_per_cm3": 2e+17, "conduction_bottom_at": "Γ", "distance_to_the_next_conduction_band_eV": 1.25, "hole_mass_mₑ": 0.36, "hole_masses_by_direction_mₑ": {"in the ab plane": 0.26, "along c": 2.1}, "hole_density_of_states_mass_mₑ": 0.89, "effective_density_of_valence_states_at_300_K_per_cm3": 2.1e+19, "valence_top_at": "Γ", "distance_to_the_next_valence_band_eV": 0.0}, "ground_state": {"method": "r²SCAN+rVV10", "program": "dft", "energy_above_hull_meV_per_atom": 35, "magnetic_order": "none"}, "notes_on_the_results": {"notes": ["Two bands meet at the valence top.", "Spin–orbit coupling may invert these bands, which would make these masses false.", "The remaining notes are on the crystal's structure and ground state.", "In r²SCAN+rVV10, a gap as narrow as this crystal's is often half the real one, or less."], "on_the_method": {"known_error": "Spin–orbit coupling takes much of this crystal's gap, so these masses can be far off, which our tests don't cover."}}, "run_times": {"this_property": ["r²SCAN+rVV10 single point with band energies, 4 runs (4 atoms, 196 k-points): from 10 s (bands at 58 k-points) to 14 s (bands at 248 k-points) on 4 vCPUs (AMD EPYC), summing to 48 s.", "r²SCAN+rVV10 single point with band energies, 2 runs (4 atoms, 196 k-points, bands at 320 k-points): 7 to 8 s each on 16 vCPUs (AMD EPYC).", "BoltzTraP2, band interpolation and Boltzmann transport (4 atoms, 3 bands, 524 irreducible k-points): 23 s on 4 vCPUs (Intel Xeon).", "Together these used 8.7 vCPU-minutes."]}}